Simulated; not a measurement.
{"series": "Core-level shifts of the host's atoms around a guest on a site of In next to N on a site of P in zinc-blende InP", "what_changes": "the guest and the charge, and with them at times the shape or the kind of site", "about": "These values are gathered from the members' own records, and the series may have further members that aren't given here. A pair of members is compared in the methods that have both. The methods disagree on it if two put it in opposite orders, each by more than any stated margin, and it's otherwise too close to tell if one is within that margin. Signs are counted likewise. A percentage is null where the mean size is within the margin. Agreement between methods doesn't show that they're right.", "quantities": [{"quantity": "the In 3d shift of the defect's own In, or else of the one whose bonds it changes most, or if our count of bonds finds none, of the one within 5.5 Å that has the largest initial-state shift, against its own site in the perfect crystal (or, if it's on none, the mean of the sites), in eV", "methods_and_checks": ["Each is a ΔSCF shift in VASP, with a whole core hole, on r²SCAN's structure in a cell of 216 sites, and is positive for a higher binding energy. A small v is a vacancy. This method missed its lab check: r²SCAN's shifts of hosts' atoms were a mean 56% off those measured for the same bonds at surfaces, at interfaces and in films, mostly too large at charged defects and too small at neutral ones, and its shifts of guests were 89% off. That of Si–H in silicon had the wrong sign, and no metal's line was checked. With one k-point, atoms that should be alike beside a deep defect in silicon can differ in their places and shifts, and the most shifted of them is the one given. This host's narrow gap probably gives it the same error."], "members": [{"member": "Cd_In–N_P(-1)", "note": "The In is on or near a site of its own, 2.2 Å from the nearest part of the defect, and has 1 N at 2.21 Å and 3 P at 2.59 to 2.60 Å.", "r²SCAN": -0.19, "HSE06": -0.18, "PBEsol": -0.19}, {"member": "Mg_In–N_P(-1)", "note": "The In is on or near a site of its own, 2.2 Å from the nearest part of the defect, and has 1 N at 2.23 Å and 3 P at 2.59 to 2.60 Å.", "r²SCAN": -0.13, "HSE06": -0.12, "PBEsol": -0.14}], "agreement": {"margin": 0.1, "all methods": {"on_each_member's_sign": {"agree": 2, "disagree": 0}, "on_each_pair's_order": {"agree": 0, "disagree": 0, "too_close_to_tell": 1}}, "HSE06 against r²SCAN": {"on_each_member's_sign": {"agree": 2, "disagree": 0}, "on_each_pair's_order": {"agree": 0, "disagree": 0, "too_close_to_tell": 1}, "mean_difference": 0.01, "mean_absolute_difference_as_percent_of_the_mean_size": 6.3, "mean_absolute_difference_in_changes_between_members_as_percent_of_their_mean_size": null}, "PBEsol against r²SCAN": {"on_each_member's_sign": {"agree": 2, "disagree": 0}, "on_each_pair's_order": {"agree": 0, "disagree": 0, "too_close_to_tell": 1}, "mean_difference": -0.005, "mean_absolute_difference_as_percent_of_the_mean_size": 3.1, "mean_absolute_difference_in_changes_between_members_as_percent_of_their_mean_size": null}}}]}